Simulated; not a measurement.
{"series": "Selective deposition: Ru(dmbd)(CO)₃ [tricarbonyl(2,3-dimethylbutadiene)ruthenium] on a layer of Si(nPr)(OMe)₃ [trimethoxy(propyl)silane] on each surface", "what_changes": "the surface", "about": "These values are gathered from the members' own records, and the series may have further members that aren't given here. A pair of members is compared in the methods that have both. The methods disagree on it if two put it in opposite orders, each by more than any stated margin, and it's otherwise too close to tell if one is within that margin. Signs are counted likewise. A percentage is null where the mean size is within the margin. Agreement between methods doesn't show that they're right.", "quantities": [{"quantity": "the whole precursor's adsorption energy on the full layer, in eV", "methods_and_checks": ["Plane-wave PAW DFT on slabs in the DFT code. Learned potentials proposed the structures, r²SCAN+rVV10 converged them, and any other method is a single point on those. Energies have no zero-point terms. Each member has the fastest of its searched reactions, by transition-state theory at 250 °C and 10 Pa, so the sort can change along the series. A product can fall back until its by-product leaves, or until a further step uses it up, which is assumed to take a second. An H atom that splits off an arriving molecule on a metal is assumed not to return. The layer is one packing in a small periodic cell, on an ideal slab, and a missing molecule repeats in every cell. A real layer has a range of gaps, and boundaries and dirt, and can spread aside to make room. A co-reactant can also change it, as by hydrolysing a silane's remaining ligands. So these numbers don't say whether a real film grows. No barrier in a layer has been checked against a measurement. Forty cases on layers were searched again, from another seed and with twice the effort. In r²SCAN+rVV10, 76 bound states moved by 0.06 eV on average (5% of the binding), and three were lower by 0.2 to 0.9 eV. 126 reactions' tops moved by 0.15 eV (13% of their mean distance from the gas's level): 12 were lower by 0.2 to 1.3 eV, and 14 higher by 0.2 to 1.0. So the fastest rate at 250 °C moved over a hundredfold on 17 of 75 faces. Both searches share their potentials and their rules for sites, and can miss the same path. These are calculated steps on ideal slabs, and no forecast of whether or where a film grows, even where the methods agree. A rule that we built on such steps called 22 of 50 published cases of selective deposition rightly (44%), where always saying “no selectivity” gets 25."], "members": [{"member": "amorphous SiO₂ with 4.1 OH per nm²", "r²SCAN+rVV10": -0.6, "rev-vdW-DF2": -0.55, "optB88-vdW": -0.78, "HSE06-D3(BJ)": -0.61, "ωB97M-V": -0.67}, {"member": "bare Ru(0001)", "r²SCAN+rVV10": -0.56, "rev-vdW-DF2": -0.42, "optB88-vdW": -0.67}, {"member": "bare TiN(100)", "r²SCAN+rVV10": -0.58, "rev-vdW-DF2": -0.49, "optB88-vdW": -0.73}], "agreement": {"margin": 0.1, "all methods": {"on_each_member's_sign": {"agree": 3, "disagree": 0}, "on_each_pair's_order": {"agree": 0, "disagree": 0, "too_close_to_tell": 3}}, "rev-vdW-DF2 against r²SCAN+rVV10": {"on_each_member's_sign": {"agree": 3, "disagree": 0}, "on_each_pair's_order": {"agree": 0, "disagree": 0, "too_close_to_tell": 3}, "mean_difference": 0.0933, "mean_absolute_difference_as_percent_of_the_mean_size": 16.1, "mean_absolute_difference_in_changes_between_members_as_percent_of_their_mean_size": null}, "optB88-vdW against r²SCAN+rVV10": {"on_each_member's_sign": {"agree": 3, "disagree": 0}, "on_each_pair's_order": {"agree": 0, "disagree": 0, "too_close_to_tell": 3}, "mean_difference": -0.147, "mean_absolute_difference_as_percent_of_the_mean_size": 25.3, "mean_absolute_difference_in_changes_between_members_as_percent_of_their_mean_size": null}}}, {"quantity": "the energy of the fastest reaction's top on the full layer, from the reactants, in eV", "methods_and_checks": ["Plane-wave PAW DFT on slabs in the DFT code. Learned potentials proposed the structures, r²SCAN+rVV10 converged them, and any other method is a single point on those. Energies have no zero-point terms. Each member has the fastest of its searched reactions, by transition-state theory at 250 °C and 10 Pa, so the sort can change along the series. A product can fall back until its by-product leaves, or until a further step uses it up, which is assumed to take a second. An H atom that splits off an arriving molecule on a metal is assumed not to return. The layer is one packing in a small periodic cell, on an ideal slab, and a missing molecule repeats in every cell. A real layer has a range of gaps, and boundaries and dirt, and can spread aside to make room. A co-reactant can also change it, as by hydrolysing a silane's remaining ligands. So these numbers don't say whether a real film grows. No barrier in a layer has been checked against a measurement. Forty cases on layers were searched again, from another seed and with twice the effort. In r²SCAN+rVV10, 76 bound states moved by 0.06 eV on average (5% of the binding), and three were lower by 0.2 to 0.9 eV. 126 reactions' tops moved by 0.15 eV (13% of their mean distance from the gas's level): 12 were lower by 0.2 to 1.3 eV, and 14 higher by 0.2 to 1.0. So the fastest rate at 250 °C moved over a hundredfold on 17 of 75 faces. Both searches share their potentials and their rules for sites, and can miss the same path. These are calculated steps on ideal slabs, and no forecast of whether or where a film grows, even where the methods agree. A rule that we built on such steps called 22 of 50 published cases of selective deposition rightly (44%), where always saying “no selectivity” gets 25."], "members": [{"member": "amorphous SiO₂ with 4.1 OH per nm²", "note": "[C₅H₁₃O₂Si]* + Ru(dmbd)(CO)₃ → [C₅H₁₃O₂Si]Ru(dmbd)(CO)₂* + CO, where the inhibitor's group is in square brackets.", "r²SCAN+rVV10": 1.38, "rev-vdW-DF2": 1.49, "optB88-vdW": 1.11, "HSE06-D3(BJ)": 1.46, "ωB97M-V": 1.15}, {"member": "bare Ru(0001)", "note": "Ru(dmbd)(CO)₃ → C₉H₉O₃Ru* + H*, by C–H scission. Somewhere on its path inhibitors have moved across the face, with no barrier calculated for that.", "r²SCAN+rVV10": 0.92, "rev-vdW-DF2": 1.14, "optB88-vdW": 0.91}, {"member": "bare TiN(100)", "note": "Ru(dmbd)(CO)₃ → Ru(dmbd)(CO)₂* + CO*.", "r²SCAN+rVV10": 0.95, "rev-vdW-DF2": 1.16, "optB88-vdW": 0.77}], "agreement": {"margin": 0.1, "all methods": {"on_each_member's_sign": {"agree": 3, "disagree": 0}, "on_each_pair's_order": {"agree": 2, "disagree": 0, "too_close_to_tell": 1}}, "rev-vdW-DF2 against r²SCAN+rVV10": {"on_each_member's_sign": {"agree": 3, "disagree": 0}, "on_each_pair's_order": {"agree": 2, "disagree": 0, "too_close_to_tell": 1}, "mean_difference": 0.18, "mean_absolute_difference_as_percent_of_the_mean_size": 16.6, "mean_absolute_difference_in_changes_between_members_as_percent_of_their_mean_size": 23.9}, "optB88-vdW against r²SCAN+rVV10": {"on_each_member's_sign": {"agree": 3, "disagree": 0}, "on_each_pair's_order": {"agree": 2, "disagree": 0, "too_close_to_tell": 1}, "mean_difference": -0.153, "mean_absolute_difference_as_percent_of_the_mean_size": 14.2, "mean_absolute_difference_in_changes_between_members_as_percent_of_their_mean_size": 56.5}}}, {"quantity": "the whole precursor's adsorption energy on the layer with one molecule missing, in eV", "methods_and_checks": ["Plane-wave PAW DFT on slabs in the DFT code. Learned potentials proposed the structures, r²SCAN+rVV10 converged them, and any other method is a single point on those. Energies have no zero-point terms. Each member has the fastest of its searched reactions, by transition-state theory at 250 °C and 10 Pa, so the sort can change along the series. A product can fall back until its by-product leaves, or until a further step uses it up, which is assumed to take a second. An H atom that splits off an arriving molecule on a metal is assumed not to return. The layer is one packing in a small periodic cell, on an ideal slab, and a missing molecule repeats in every cell. A real layer has a range of gaps, and boundaries and dirt, and can spread aside to make room. A co-reactant can also change it, as by hydrolysing a silane's remaining ligands. So these numbers don't say whether a real film grows. No barrier in a layer has been checked against a measurement. Forty cases on layers were searched again, from another seed and with twice the effort. In r²SCAN+rVV10, 76 bound states moved by 0.06 eV on average (5% of the binding), and three were lower by 0.2 to 0.9 eV. 126 reactions' tops moved by 0.15 eV (13% of their mean distance from the gas's level): 12 were lower by 0.2 to 1.3 eV, and 14 higher by 0.2 to 1.0. So the fastest rate at 250 °C moved over a hundredfold on 17 of 75 faces. Both searches share their potentials and their rules for sites, and can miss the same path. These are calculated steps on ideal slabs, and no forecast of whether or where a film grows, even where the methods agree. A rule that we built on such steps called 22 of 50 published cases of selective deposition rightly (44%), where always saying “no selectivity” gets 25."], "members": [{"member": "amorphous SiO₂ with 4.1 OH per nm²", "r²SCAN+rVV10": -0.9, "rev-vdW-DF2": -0.86, "optB88-vdW": -1.18, "HSE06-D3(BJ)": -0.93, "ωB97M-V": -0.93}, {"member": "bare Ru(0001)", "note": "No sound bound state of the whole precursor was found, but a pose reacted as DFT relaxed it."}, {"member": "bare TiN(100)", "r²SCAN+rVV10": -1.71, "rev-vdW-DF2": -1.17, "optB88-vdW": -1.58}], "agreement": {"margin": 0.1, "all methods": {"on_each_member's_sign": {"agree": 2, "disagree": 0}, "on_each_pair's_order": {"agree": 1, "disagree": 0}}, "rev-vdW-DF2 against r²SCAN+rVV10": {"on_each_member's_sign": {"agree": 2, "disagree": 0}, "on_each_pair's_order": {"agree": 1, "disagree": 0}, "mean_difference": 0.29, "mean_absolute_difference_as_percent_of_the_mean_size": 22.2, "mean_absolute_difference_in_changes_between_members_as_percent_of_their_mean_size": 61.7}, "optB88-vdW against r²SCAN+rVV10": {"on_each_member's_sign": {"agree": 2, "disagree": 0}, "on_each_pair's_order": {"agree": 1, "disagree": 0}, "mean_difference": -0.075, "mean_absolute_difference_as_percent_of_the_mean_size": 15.7, "mean_absolute_difference_in_changes_between_members_as_percent_of_their_mean_size": 50.6}}}, {"quantity": "the energy of the fastest reaction's top on the layer with one molecule missing, from the reactants, in eV", "methods_and_checks": ["Plane-wave PAW DFT on slabs in the DFT code. Learned potentials proposed the structures, r²SCAN+rVV10 converged them, and any other method is a single point on those. Energies have no zero-point terms. Each member has the fastest of its searched reactions, by transition-state theory at 250 °C and 10 Pa, so the sort can change along the series. A product can fall back until its by-product leaves, or until a further step uses it up, which is assumed to take a second. An H atom that splits off an arriving molecule on a metal is assumed not to return. The layer is one packing in a small periodic cell, on an ideal slab, and a missing molecule repeats in every cell. A real layer has a range of gaps, and boundaries and dirt, and can spread aside to make room. A co-reactant can also change it, as by hydrolysing a silane's remaining ligands. So these numbers don't say whether a real film grows. No barrier in a layer has been checked against a measurement. Forty cases on layers were searched again, from another seed and with twice the effort. In r²SCAN+rVV10, 76 bound states moved by 0.06 eV on average (5% of the binding), and three were lower by 0.2 to 0.9 eV. 126 reactions' tops moved by 0.15 eV (13% of their mean distance from the gas's level): 12 were lower by 0.2 to 1.3 eV, and 14 higher by 0.2 to 1.0. So the fastest rate at 250 °C moved over a hundredfold on 17 of 75 faces. Both searches share their potentials and their rules for sites, and can miss the same path. These are calculated steps on ideal slabs, and no forecast of whether or where a film grows, even where the methods agree. A rule that we built on such steps called 22 of 50 published cases of selective deposition rightly (44%), where always saying “no selectivity” gets 25."], "members": [{"member": "amorphous SiO₂ with 4.1 OH per nm²", "note": "[C₅H₁₃O₂Si]* + Ru(dmbd)(CO)₃ → [C₅H₁₃O₂Si]Ru(dmbd)(CO)₂* + CO, where the inhibitor's group is in square brackets.", "r²SCAN+rVV10": 1.1, "rev-vdW-DF2": 1.17, "optB88-vdW": 0.79, "HSE06-D3(BJ)": 1.2, "ωB97M-V": 1.01}, {"member": "bare Ru(0001)", "note": "Ru(dmbd)(CO)₃ → Ru(dmbd)(CO)₂* + CO*. Its top is a constrained structure, and no saddle.", "r²SCAN+rVV10": -3.85, "rev-vdW-DF2": -3.25, "optB88-vdW": -3.36}, {"member": "bare TiN(100)", "note": "Ru(dmbd)(CO)₃ → Ru(CO)₃* + dmbd*.", "r²SCAN+rVV10": -0.51, "rev-vdW-DF2": -0.1, "optB88-vdW": -0.52}], "agreement": {"margin": 0.1, "all methods": {"on_each_member's_sign": {"agree": 2, "disagree": 0, "too_close_to_tell": 1}, "on_each_pair's_order": {"agree": 3, "disagree": 0}}, "rev-vdW-DF2 against r²SCAN+rVV10": {"on_each_member's_sign": {"agree": 2, "disagree": 0, "too_close_to_tell": 1}, "on_each_pair's_order": {"agree": 3, "disagree": 0}, "mean_difference": 0.36, "mean_absolute_difference_as_percent_of_the_mean_size": 19.8, "mean_absolute_difference_in_changes_between_members_as_percent_of_their_mean_size": 10.7}, "optB88-vdW against r²SCAN+rVV10": {"on_each_member's_sign": {"agree": 3, "disagree": 0}, "on_each_pair's_order": {"agree": 3, "disagree": 0}, "mean_difference": 0.0567, "mean_absolute_difference_as_percent_of_the_mean_size": 14.8, "mean_absolute_difference_in_changes_between_members_as_percent_of_their_mean_size": 16.2}}}]}